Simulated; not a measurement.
{"formula": "TiNb3Mn8", "space_group": "Cm", "property": "orbital make-up of the electronic states", "method": {"name": "r²SCAN, with Löwdin's projections of the states", "program": "our DFT code", "known_error": "In our tests on 61 crystals, our DFT code and VASP agreed within 0.05 eV on a centre and 1 point on a share nine times in ten, but another choice of orbitals often changes a share by 10 to 60% of itself, and typically moves a centre by 0.1 eV, or by 0.3 for an early metal's d and 0.7 for a metal's p."}, "notes": ["Our DFT code projects the states on free atoms' orbitals, made orthogonal by Löwdin's method, and our own script averages over energy, so counts and shares are approximate.", "A shell's centre is the mean energy of the middle 80% of its filled states, over all its element's atoms, and its marks are the means around their 10% and 90% points. Its count includes its share of the bonds, so a formally empty shell has one too.", "Energies are from the Fermi level, and states are counted down to −12 eV, or −17 for Ti 3d and Nb 4d. A shell may have gaps between its marks, so its centre is a mean and needn't be a level. Weight in a distant band can pull a mark far out, and the centre too.", "Densities of states are of both spins, and are converged to about 5%, except beside narrow peaks and in dips. Those at the Fermi level are averaged over about 0.1 eV, so beside a steep edge they take in its tail.", "The rest of the states lies in shells that aren't named, such as most elements' outer s, or in no orbital, as between the atoms. Most metals' empty p shells aren't projected on, so their neighbours' counts and shares take in part of that weight.", "The remaining notes are on the crystal's structure and ground state.", "r²SCAN can give a metal moments that are too large, or that the real one lacks, and can choose the wrong order.", "r²SCAN's large moments on Mn made several metals' volumes over 5% too large in our tests."], "caution": "The crystal's structure or ground state is in some doubt; see the notes after the results.", "structure": {"cell": {"a": 8.546, "b": 5.044, "c": 8.096, "beta": 90.04}, "sites": [["Ti", "2a", 0, 0, 0], ["Nb", "2a", 0.0016, 0, 0.6267], ["Nb", "2a", 0.3316, 0, 0.1266], ["Nb", "2a", 0.333, 0, 0.4939], ["Mn", "2a", 0.511, 0, 0.8117], ["Mn", "2a", 0.6611, 0, 0.0657], ["Mn", "2a", 0.6663, 0, 0.5602], ["Mn", "2a", 0.856, 0, 0.3109], ["Mn", "4b", 0.0938, 0.2469, 0.313], ["Mn", "4b", 0.2696, 0.246, 0.814]], "relaxed_in": "r²SCAN", "starting_structure": "a guess, made by putting other elements into another crystal's structure, and relaxing or resizing it with learned potentials"}, "values": {"filled_shells": {"Ti 3d": {"electrons_per_atom": 2.9, "centre_eV": -1.58, "lower_mark_eV": -3.9, "upper_mark_eV": -0.4}, "Nb 4d": {"electrons_per_atom": 4.4, "centre_eV": -2.02, "lower_mark_eV": -4.3, "upper_mark_eV": -0.5}, "Mn 3d": {"electrons_per_atom": 5.7, "centre_eV": -2.8, "lower_mark_eV": -4.2, "upper_mark_eV": -0.9}}, "states_at_the_fermi_level_per_eV_per_atom": 0.68, "mean_states_per_eV_per_atom_in_ranges_from_the_fermi_level": {"−1.5 to 0 eV": 1.03, "−0.3 to 0 eV": 0.69, "0 to 0.3 eV": 0.89, "0 to 1.5 eV": 1.15}, "shares_at_the_fermi_level_percent": {"Mn 3d": 50, "Nb 4d": 28, "Ti 3d": 9, "the rest": 13}, "states_at_the_fermi_level_per_eV_per_atom_of_its_element": {"Ti 3d": 0.72, "Nb 4d": 0.76, "Mn 3d": 0.51}}, "ground_state": {"method": "r²SCAN", "program": "our DFT code", "energy_above_hull_meV_per_atom": 33, "magnetic_order": "ferrimagnetic", "kind_of_order_is_decided_in_this_method": false}, "notes_on_the_results": {"notes": ["Within 1.5 eV of the Fermi level the density of states, per eV and atom and averaged over about 0.1 eV, is highest (1.50) at +0.85 eV. Within 1.5 eV of the Fermi level it is lowest (0.66) at −0.05 eV.", "The remaining notes are on the crystal's structure and ground state.", "The crystal's relaxation began in space group P3m1 with 12 atoms in the primitive cell, and didn't keep that symmetry.", "The magnetic order is undecided, since the runs disagree on how the lowest states rank.", "Against the structure on which the magnetic orders were first compared, the lowest one's relaxation strains the crystal by up to 3.1% and shifts atoms by up to 0.11 Å."]}, "run_times": {"this_property": ["Our DFT code, r²SCAN single point with density of states (12 atoms, 320 k-points, 1,800-point k-mesh for the density of states, spin-polarised): 3.1 min on 16 vCPUs (AMD EPYC)."]}}